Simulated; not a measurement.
{"material": "Pnnm CuSe₂(010) on P-3m1 Nd₂O₃(0001)", "family": "metals on semiconductors and insulators", "design": {"substrate": "Nd2O3", "film": "CuSe2", "fit": 1}, "method": "One abrupt interface between two stoichiometric slabs in vacuum, at 0 K, with the film strained to the substrate. Indices are on the axes of each space group's standard setting. Each crystal was relaxed beforehand in r²SCAN+rVV10 in VASP. The learned potential PET-MAD ranked its faces and endings, and with D3 chose the arrangement, and but for magnetic metals and some other magnets set the film's thinning and inner displacements and each slab's far face, which DFT holds as they are. r²SCAN+rVV10 in our DFT code (PAW, 480 eV, dipole correction) relaxed up to 6 Å on each side of the interface, and the same atoms of each slab alone, for up to three pairs of endings. The values are those of the pair with the highest work of separation less the cost of its two cuts, which is the potential's less what the bare slabs gain in DFT. Band edges are those of the unstrained bulk crystals in HSE06, plus any spin–orbit shift from r²SCAN in VASP, lined up by the atoms' potentials in each slab's middle, and followed to the interface along any field there.", "check_against_measurements": {"summary": "The barriers were compared with published measurements on 249 pairs, whatever face was measured and with a pair's two barriers related by its measured gap, and were 0.45 eV off for electrons and 0.53 for holes (root mean square), with the largest misses on wide gaps. Their differences between two substrates under one metal beat predicting none, though for electrons only narrowly without the gaps of over 5 eV, but those between two metals on one substrate didn't: they were 0.44 eV off against 0.38, though 70% of those measured at 0.2 eV or more had the right sign. The works were compared with those of 62 pairs, mostly from liquid drops on ceramics or glass and then raised by 28% (the median by which the solid metals' calculated surface energies exceed their liquids' measured surface tensions), and were 0.76 J/m² too high on average, most of all on nitrides, SiC and diamond, and their differences were worse than predicting none (1.04 against 0.54 J/m²). The dipole is unchecked. Where two metals' barriers were calculated to differ by 0.65 eV or more, the measured difference was typically a third of that, so a ranking of metals is the calculation's, and may not hold in real contacts. The 25 electron barriers that were calculated at 0.6 eV or less, with 1.5 eV or more for holes, were 0.5 eV too low on average. About a fifth of the library was added after this comparison: most of its magnets, ordered alloys and semimetals, every crystal of over 24 atoms, and those with Pr, Nd or a noble gas. Eleven electron barriers with those metals, seven of them Cr's, were then 0.77 eV off, or 0.43 without Cr on BN, which was 2.2 eV too low. Three more were stopped unfinished.", "properties": {"electron barrier": {"bar": "missed, with an error in a change of substrate of 0.63 eV, against a bar of 0.40 and 1.31 for predicting no change", "least_change_taken_as_resolved": "0.65 eV"}, "hole barrier": {"bar": "missed, with an error in a change of substrate of 0.80 eV, against a bar of 0.40 and 1.71 for predicting no change", "least_change_taken_as_resolved": "0.8 eV"}}, "failed": {"a barrier's change between two metals on one substrate": "an error of 0.44 eV, against a bar of 0.40 and 0.38 for predicting no change", "work of separation": "an error in a change of 1.04 J/m², against a bar of 0.45 and 0.54 for predicting no change"}}, "known_limit": "Against measurements of liquid metals on crystals with a gap, this method's works of separation did worse than predicting no change. They are those of ideal, clean faces, and can be many times the measured ones, above all on diamond, SiC and nitrides.", "warnings": ["The 4f electrons of Nd are held in the core, as for a trivalent atom, by pslibrary's PAW files with an added f projector that was set by agreement with VASP.", "In real Nd₂O₃, 4f levels can lie inside this gap, which may then be narrower by half an eV or more, and neither code has them.", "Nothing tests how far the two crystals would react in time, or whether this interface could be grown. Other faces, endings or oxygen contents can give very different values."], "substrate": {"formula": "Nd2O3", "space_group": "P-3m1", "lattice_lengths_A": [3.841, 3.841, 5.984], "face": "(0001)", "cells_in_the_ending": 1, "outer_planes_before_relaxing": "O, Nd at 0.6 Å, O at 2.1 Å", "on_the_relaxed_bare_face": "each element's outermost atom lies at a depth of 0.0 Å for O and 0.6 Å for Nd", "hse06_gap_eV": 5.27, "r2scan_rvv10_gap_without_spin_orbit_coupling_eV": 4.22, "spin_orbit_coupling_included": true, "bare_ionisation_energy_eV": 6.73, "bare_electron_affinity_eV": 1.46}, "film": {"formula": "CuSe2", "space_group": "Pnnm", "lattice_lengths_A": [5.006, 6.195, 3.737], "face": "(010)", "cells_in_the_ending": 1, "outer_planes_before_relaxing": "Se, Cu at 0.7 Å, Se at 1.4 Å", "on_the_relaxed_bare_face": "each element's outermost atom lies at a depth of 0.0 Å for Se and 0.9 Å for Cu", "note": "The lattice lengths are the unstrained crystal's, and the bare levels the strained film's.", "bare_work_function_eV": 5.21}, "fit": "4 cells of CuSe₂(010) on 6 of Nd₂O₃(0001), with [001] along [11-20], in 76.7 Å² and 168 atoms; the film is strained by +2.8% and −0.3% in the plane and −1.3% along its normal", "values": {"electron_barrier_eV": 3.66, "hole_barrier_eV": 1.62, "work_of_separation_J_per_m2": 0.38, "shortest_distance_across_A": 2.81, "interface_dipole_eV": 0.09}, "standard_errors": {}, "definitions": {"electron_barrier_eV": "The substrate's conduction edge less the Fermi level.", "hole_barrier_eV": "The Fermi level less the substrate's valence edge.", "work_of_separation_J_per_m2": "The energy to part the interface into two relaxed slabs, with the film still strained.", "shortest_distance_across_A": "The shortest distance between an atom of the substrate and one of the film.", "interface_dipole_eV": "How far joining raises the film's levels against the substrate's, from where a common vacuum level puts them."}, "search": ["the learned potential PET-MAD, with D3's dispersion, relaxed 32 placings, and has a work of separation of 0.56 J/m² for this one", "Nd₂O₃ ends, before relaxing and in one cell of its face, in O, Nd at 0.6 Å, O at 2.1 Å", "CuSe₂ ends, before relaxing and in one cell of its face, in Se, Cu at 0.7 Å, Se at 1.4 Å", "the potential has no spin, and was given La in place of Nd"], "other_endings": [], "bonding": "shortest distance across 2.81 Å (Se–O, the film's atom first); contacts within 1.17 times their covalent radii and 0.7 Å of both atoms' shortest: Se–Nd 5.2 per nm² at 3.27–3.54 Å", "structure": {"cell_A": [[3.841, 0.0, 0.0], [0.0, 19.959, 0.0], [0.0, 0.0, 50.4]], "symbols": "O Nd O Nd O O Nd O Nd O O Nd O Nd O O Nd O Nd O O Nd O Nd O O Nd O Nd O O Nd O Nd O O Nd O Nd O O Nd O Nd O O Nd O Nd O O Nd O Nd O O Nd O Nd O O Nd O Nd O O Nd O Nd O O Nd O Nd O O Nd O Nd O O Nd O Nd O O Nd O Nd O O Nd O Nd O O Nd O Nd O O Nd O Nd O O Nd O Nd O O Nd O Nd O O Nd O Nd O Se Cu Se Se Cu Se Se Cu Se Se Cu Se Se Cu Se Se Cu Se Se Cu Se Se Cu Se Se Cu Se Se Cu Se Se Cu Se Se Cu Se Se Cu Se Se Cu Se Se Cu Se Se Cu Se", "substrate_atoms": 120, "positions_from_the_learned_potential_A": [[3.84, 2.22, 7.3], [1.92, 1.11, 7.99], [0.0, 0.01, 9.55], [3.84, 2.22, 11.09], [1.92, 1.11, 11.78], [-0.0, 2.22, 13.59], [1.92, 1.11, 14.23], [0.0, 0.0, 15.71], [-0.0, 2.22, 17.19], [1.92, 1.11, 17.83], [-0.0, 2.22, 19.58], [1.92, 1.11, 20.22], [0.0, 0.0, 21.7], [-0.0, 2.22, 23.17], [1.92, 1.11, 23.82], [0.01, 2.22, 25.6], [1.93, 1.11, 26.33], [0.03, 0.0, 27.74], [0.02, 2.23, 29.4], [1.96, 1.07, 29.95], [1.92, 5.54, 7.3], [3.84, 4.43, 7.99], [1.92, 3.33, 9.55], [1.92, 5.54, 11.09], [0.0, 4.44, 11.78], [1.92, 5.54, 13.59], [-0.0, 4.44, 14.23], [1.92, 3.33, 15.71], [1.92, 5.54, 17.19], [-0.0, 4.44, 17.83], [1.92, 5.54, 19.58], [-0.0, 4.44, 20.22], [1.92, 3.33, 21.7], [1.92, 5.54, 23.17], [-0.0, 4.44, 23.82], [1.94, 5.55, 25.59], [0.02, 4.45, 26.34], [1.94, 3.35, 27.84], [1.95, 5.53, 29.47], [0.02, 4.4, 30.1], [3.84, 8.87, 7.3], [1.92, 7.76, 7.99], [0.0, 6.66, 9.55], [3.84, 8.87, 11.09], [1.92, 7.76, 11.78], [-0.0, 8.87, 13.59], [1.92, 7.76, 14.23], [-0.0, 6.65, 15.71], [-0.0, 8.87, 17.19], [1.92, 7.76, 17.83], [-0.0, 8.87, 19.58], [1.92, 7.76, 20.22], [-0.0, 6.65, 21.7], [-0.0, 8.87, 23.17], [1.92, 7.76, 23.82], [3.84, 8.86, 25.62], [1.92, 7.75, 26.37], [0.09, 6.57, 27.8], [0.14, 8.89, 29.49], [2.07, 7.78, 29.84], [1.92, 12.2, 7.3], [3.84, 11.09, 7.99], [1.92, 9.99, 9.55], [1.92, 12.2, 11.09], [0.0, 11.09, 11.78], [1.92, 12.2, 13.59], [-0.0, 11.09, 14.23], [1.92, 9.98, 15.71], [1.92, 12.2, 17.19], [-0.0, 11.09, 17.83], [1.92, 12.2, 19.58], [-0.0, 11.09, 20.22], [1.92, 9.98, 21.7], [1.92, 12.2, 23.17], [-0.0, 11.09, 23.82], [1.9, 12.21, 25.62], [3.82, 11.07, 26.35], [1.86, 10.02, 27.76], [1.9, 12.27, 29.41], [3.8, 11.11, 29.93], [3.84, 15.52, 7.3], [1.92, 14.41, 7.99], [0.0, 13.31, 9.55], [3.84, 15.52, 11.09], [1.92, 14.42, 11.78], [-0.0, 15.52, 13.59], [1.92, 14.42, 14.23], [-0.0, 13.31, 15.71], [-0.0, 15.52, 17.19], [1.92, 14.42, 17.83], [-0.0, 15.52, 19.58], [1.92, 14.42, 20.22], [-0.0, 13.31, 21.7], [-0.0, 15.52, 23.17], [1.92, 14.42, 23.82], [3.83, 15.53, 25.59], [1.9, 14.43, 26.33], [3.82, 13.41, 27.88], [3.81, 15.54, 29.48], [1.9, 14.45, 30.15], [1.92, 18.85, 7.3], [3.84, 17.74, 7.99], [1.92, 16.64, 9.55], [1.92, 18.85, 11.09], [0.0, 17.74, 11.78], [1.92, 18.85, 13.59], [-0.0, 17.74, 14.23], [1.92, 16.63, 15.71], [1.92, 18.85, 17.19], [-0.0, 17.74, 17.83], [1.92, 18.85, 19.58], [-0.0, 17.74, 20.22], [1.92, 16.63, 21.7], [1.92, 18.85, 23.17], [-0.0, 17.74, 23.82], [1.92, 18.84, 25.6], [3.83, 17.74, 26.33], [1.87, 16.6, 27.8], [1.83, 18.85, 29.36], [3.73, 17.79, 29.9], [2.74, 14.3, 43.1], [0.82, 12.96, 42.2], [2.74, 11.3, 41.84], [0.82, 13.9, 39.94], [2.74, 10.44, 39.33], [0.83, 11.98, 38.6], [2.82, 14.49, 36.95], [0.82, 12.89, 36.21], [2.69, 11.36, 35.46], [1.05, 13.86, 33.89], [2.47, 10.58, 33.06], [0.63, 12.09, 32.41], [2.74, 19.29, 43.1], [0.82, 17.95, 42.2], [2.74, 16.29, 41.84], [0.82, 18.89, 39.94], [2.74, 15.43, 39.33], [0.83, 16.97, 38.6], [2.81, 19.46, 36.9], [0.92, 17.94, 36.2], [2.87, 16.42, 35.6], [1.07, 18.81, 33.54], [3.23, 15.53, 33.37], [1.38, 16.71, 32.4], [2.74, 4.32, 43.1], [0.82, 2.98, 42.2], [2.74, 1.32, 41.84], [0.82, 3.92, 39.94], [2.74, 0.46, 39.33], [0.83, 2.0, 38.6], [2.65, 4.55, 36.91], [0.77, 2.98, 36.22], [2.75, 1.42, 35.58], [0.57, 3.86, 33.82], [2.86, 0.49, 33.31], [0.84, 1.91, 32.54], [2.74, 9.31, 43.1], [0.82, 7.97, 42.2], [2.74, 6.31, 41.84], [0.82, 8.91, 39.94], [2.74, 5.45, 39.33], [0.83, 6.99, 38.6], [2.68, 9.46, 36.81], [0.73, 7.9, 36.31], [2.62, 6.48, 35.53], [0.5, 9.01, 32.92], [2.33, 5.49, 33.3], [0.36, 6.64, 32.28]], "relaxed_positions_A": [[3.84, 2.22, 7.3], [1.92, 1.11, 7.99], [0.0, 0.01, 9.55], [3.84, 2.22, 11.09], [1.92, 1.11, 11.78], [0.0, 2.22, 13.59], [1.92, 1.11, 14.23], [0.0, 0.0, 15.71], [0.0, 2.22, 17.19], [1.92, 1.11, 17.83], [0.0, 2.22, 19.58], [1.92, 1.11, 20.22], [0.0, 0.0, 21.7], [0.0, 2.22, 23.17], [1.92, 1.11, 23.82], [0.01, 2.23, 25.57], [1.93, 1.11, 26.21], [0.01, 0.02, 27.65], [0.02, 2.24, 29.21], [1.95, 1.09, 29.79], [1.92, 5.54, 7.3], [3.84, 4.43, 7.99], [1.92, 3.33, 9.55], [1.92, 5.54, 11.09], [0.0, 4.44, 11.78], [1.92, 5.54, 13.59], [0.0, 4.44, 14.23], [1.92, 3.33, 15.71], [1.92, 5.54, 17.19], [0.0, 4.44, 17.83], [1.92, 5.54, 19.58], [0.0, 4.44, 20.22], [1.92, 3.33, 21.7], [1.92, 5.54, 23.17], [0.0, 4.44, 23.82], [1.93, 5.54, 25.55], [0.01, 4.45, 26.21], [1.92, 3.36, 27.72], [1.93, 5.54, 29.21], [0.0, 4.45, 29.89], [3.84, 8.87, 7.3], [1.92, 7.76, 7.99], [0.0, 6.66, 9.55], [3.84, 8.87, 11.09], [1.92, 7.76, 11.78], [0.0, 8.87, 13.59], [1.92, 7.76, 14.23], [0.0, 6.65, 15.71], [0.0, 8.87, 17.19], [1.92, 7.76, 17.83], [0.0, 8.87, 19.58], [1.92, 7.76, 20.22], [0.0, 6.65, 21.7], [0.0, 8.87, 23.17], [1.92, 7.76, 23.82], [3.84, 8.87, 25.57], [1.92, 7.75, 26.21], [0.03, 6.61, 27.67], [0.05, 8.88, 29.15], [1.98, 7.79, 29.71], [1.92, 12.2, 7.3], [3.84, 11.09, 7.99], [1.92, 9.99, 9.55], [1.92, 12.2, 11.09], [0.0, 11.09, 11.78], [1.92, 12.2, 13.59], [0.0, 11.09, 14.23], [1.92, 9.98, 15.71], [1.92, 12.2, 17.19], [0.0, 11.09, 17.83], [1.92, 12.2, 19.58], [0.0, 11.09, 20.22], [1.92, 9.98, 21.7], [1.92, 12.2, 23.17], [0.0, 11.09, 23.82], [1.91, 12.21, 25.57], [3.83, 11.09, 26.21], [1.9, 10.01, 27.66], [1.89, 12.23, 29.21], [3.81, 11.07, 29.8], [3.84, 15.52, 7.3], [1.92, 14.41, 7.99], [0.0, 13.31, 9.55], [3.84, 15.52, 11.09], [1.92, 14.42, 11.78], [0.0, 15.52, 13.59], [1.92, 14.42, 14.23], [0.0, 13.31, 15.71], [0.0, 15.52, 17.19], [1.92, 14.42, 17.83], [0.0, 15.52, 19.58], [1.92, 14.42, 20.22], [0.0, 13.31, 21.7], [0.0, 15.52, 23.17], [1.92, 14.42, 23.82], [3.83, 15.52, 25.55], [1.91, 14.43, 26.2], [3.84, 13.34, 27.73], [3.83, 15.53, 29.2], [1.92, 14.44, 29.89], [1.92, 18.85, 7.3], [3.84, 17.74, 7.99], [1.92, 16.64, 9.55], [1.92, 18.85, 11.09], [0.0, 17.74, 11.78], [1.92, 18.85, 13.59], [0.0, 17.74, 14.23], [1.92, 16.63, 15.71], [1.92, 18.85, 17.19], [0.0, 17.74, 17.83], [1.92, 18.85, 19.58], [0.0, 17.74, 20.22], [1.92, 16.63, 21.7], [1.92, 18.85, 23.17], [0.0, 17.74, 23.82], [1.92, 18.85, 25.57], [3.84, 17.74, 26.2], [1.89, 16.59, 27.66], [1.87, 18.86, 29.13], [3.78, 17.77, 29.71], [2.74, 14.26, 43.07], [0.82, 12.93, 42.17], [2.74, 11.27, 41.81], [0.82, 13.86, 39.91], [2.74, 10.41, 39.3], [0.82, 11.95, 38.57], [2.82, 14.46, 36.87], [0.88, 12.89, 36.18], [2.76, 11.35, 35.44], [1.02, 13.82, 33.72], [2.68, 10.47, 33.06], [0.84, 11.93, 32.33], [2.74, 19.25, 43.07], [0.82, 17.92, 42.17], [2.74, 16.26, 41.81], [0.82, 18.85, 39.91], [2.74, 15.4, 39.3], [0.82, 16.94, 38.57], [2.75, 19.43, 36.8], [0.86, 17.91, 36.2], [2.81, 16.4, 35.55], [0.9, 18.81, 33.37], [2.96, 15.38, 33.29], [1.07, 16.66, 32.36], [2.74, 4.28, 43.07], [0.82, 2.95, 42.17], [2.74, 1.29, 41.81], [0.82, 3.88, 39.91], [2.74, 0.43, 39.3], [0.82, 1.97, 38.57], [2.66, 4.5, 36.84], [0.76, 2.94, 36.18], [2.72, 1.39, 35.48], [0.62, 3.85, 33.66], [2.77, 0.45, 33.15], [0.77, 1.88, 32.37], [2.74, 9.27, 43.07], [0.82, 7.94, 42.17], [2.74, 6.28, 41.81], [0.82, 8.87, 39.91], [2.74, 5.42, 39.3], [0.82, 6.96, 38.57], [2.73, 9.43, 36.77], [0.78, 7.9, 36.23], [2.67, 6.43, 35.5], [0.72, 8.88, 33.2], [2.52, 5.42, 33.24], [0.58, 6.68, 32.28]], "largest_force_eV_per_A": 0.041}, "run_times": ["structure search with the learned potential PET-MAD and D3 (168 atoms): 317 s on 16 vCPUs (AMD EPYC).", "r²SCAN+rVV10 potentials and edges of a bulk crystal in our DFT code (5 atoms): 8 s on 16 vCPUs (AMD EPYC).", "HSE06 band edges of a bulk crystal in our DFT code (5 atoms): 29 s on 16 vCPUs (AMD EPYC).", "r²SCAN+rVV10 relaxation of a slab in our DFT code, 3 runs (48 to 168 atoms): 59 to 1,400 s each on 16 vCPUs (AMD EPYC).", "r²SCAN+rVV10 single point of a slab in our DFT code, 3 runs (48 to 168 atoms): 201 to 606 s each on 16 vCPUs (AMD EPYC)."]}